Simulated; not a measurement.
{"formula": "Ag2MnSnTe4", "space_group": "Pmn2_1", "property": "Bader charges", "method": {"name": "r²SCAN+rVV10, with Bader's analysis of the density", "program": "our DFT code", "known_error": "In our tests on over 100 crystals, our DFT code's and VASP's mean charges of an element differed by 0.01 e in the median, and by about 0.3 e at most, in perchlorates, where our DFT code's match a calculation with all the electrons."}, "notes": ["A Bader charge is not an oxidation state: in a salt it's usually smaller, and in an alloy it also counts how the atoms share the space.", "Our own script averages the atoms' charges, and gives any maximum of the density on a bond between two like atoms of a non-metal or metalloid to those atoms.", "The values leave out spin–orbit coupling.", "The remaining notes are on the crystal's structure and ground state.", "Without a U, the gap in r²SCAN+rVV10 of a compound with moments on an open d shell can be several times too narrow.", "With spin–orbit coupling a gap in r²SCAN+rVV10 is usually too narrow, so it needn't be nearer the real one than the gap without.", "r²SCAN+rVV10 can choose the wrong magnetic order, or give one to a crystal that really has none."], "caution": "The crystal's structure or ground state is in some doubt; see the notes after the results.", "values": {"mean_charges_e": {"Ag": 0.14, "Mn": 0.96, "Sn": 0.83, "Te": -0.52}, "mean_basin_volumes_Å3": {"Ag": 25.2, "Mn": 17.5, "Sn": 26.0, "Te": 41.2}}, "structure": {"cell": {"a": 8.891, "b": 7.829, "c": 7.433}, "sites": [["Ag", "4b", 0.2525, 0.1755, 0], ["Mn", "2a", 0, 0.6579, 0.0173], ["Sn", "2a", 0, 0.3374, 0.5131], ["Te", "2a", 0, 0.3332, 0.1393], ["Te", "2a", 0, 0.665, 0.6508], ["Te", "4b", 0.2535, 0.1602, 0.63]], "relaxed_in": "r²SCAN+rVV10", "starting_structure": "a guess, made by putting other elements into a known structure and scaling its cell"}, "ground_state": {"method": "r²SCAN+rVV10", "program": "our DFT code", "energy_above_hull_meV_per_atom": 42, "magnetic_order": "antiferromagnetic"}, "notes_on_the_results": {"notes": ["The remaining notes are on the crystal's structure and ground state.", "The ground state's band edges weren't searched for again with spin–orbit coupling, so its gap with that may be too wide."]}, "run_times": {"this_property": ["Our DFT code, r²SCAN+rVV10 single point with Bader charges (32 atoms, 48 k-points, spin-polarised): 6.5 min on 16 vCPUs (AMD EPYC)."]}}